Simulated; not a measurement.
{"formula": "EuAcAl3O7", "space_group": "P2_1", "property": "orbital make-up of the electronic states", "method": {"name": "r²SCAN, with Löwdin's projections of the states", "program": "our DFT code", "known_error": "In our tests on 61 crystals, our DFT code and VASP agreed within 0.05 eV on a centre and 1 point on a share nine times in ten, but another choice of orbitals often changes a share by 10 to 60% of itself, and typically moves a centre by 0.1 eV, or by 0.3 for an early metal's d and 0.7 for a metal's p."}, "notes": ["Our DFT code projects the states on free atoms' orbitals, made orthogonal by Löwdin's method, and our own script averages over energy, so counts and shares are approximate.", "A shell's centre is the mean energy of the middle 80% of its filled states, over all its element's atoms, and its marks are the means around their 10% and 90% points. Its count includes its share of the bonds, so a formally empty shell has one too.", "What a shell has below the lowest energy that is counted, as in the 2s bands of N, O and F, is left out, so its count can be short.", "Energies are from the valence-band top, and states are counted down to −12 eV. A shell may have gaps between its marks, so its centre is a mean and needn't be a level. Weight in a distant band can pull a mark far out, and the centre too.", "The shares of the highest filled and the lowest empty state are means over any states that are degenerate with them. Those within 0.3 eV can differ, since a flatter band nearby can outweigh that state.", "The d shells of Eu and Ac are wide enough to take in part of the neighbours' states, so their weight in the filled states can be too high.", "The f shell of Ac is empty in the free atom, so its count is mixed in from other states, and its weight in the filled states depends much on the projection.", "These states are calculated without spin–orbit coupling, which would split Eu 4f, and could mix or swap the make-up of the band edges.", "The remaining notes are on the crystal's structure and ground state.", "r²SCAN can make the volume of a compound of divalent Eu 5% too small.", "r²SCAN puts europium's filled 4f states too high, so the real gap may be much wider than r²SCAN's.", "r²SCAN can choose the wrong magnetic order, or give one to a crystal that really has none."], "caution": "Some of these results are doubtful; see the notes after them.", "structure": {"cell": {"a": 5.302, "b": 7.955, "c": 7.944, "beta": 90.35}, "sites": [["Eu", "2a", 0.0132, 0, 0.4185], ["Al", "2a", 0.4628, 0.4797, 0.8874], ["Al", "2a", 0.4653, 0.1943, 0.6025], ["Al", "2a", 0.4998, 0.3368, 0.2458], ["Ac", "2a", 0.0055, 0.6751, 0.0943], ["O", "2a", 0.2078, 0.6925, 0.3863], ["O", "2a", 0.2103, 0.9738, 0.1045], ["O", "2a", 0.3099, 0.4155, 0.0775], ["O", "2a", 0.3171, 0.675, 0.8451], ["O", "2a", 0.3177, 0.0058, 0.6746], ["O", "2a", 0.3235, 0.2444, 0.4078], ["O", "2a", 0.332, 0.342, 0.7405]], "relaxed_in": "r²SCAN", "starting_structure": "a guess, made by putting other elements into another crystal's structure, and relaxing or resizing it with learned potentials"}, "values": {"filled_shells": {"Eu 5d": {"electrons_per_atom": 0.8, "centre_eV": -6.36, "lower_mark_eV": -8.4, "upper_mark_eV": -5.0}, "Eu 4f": {"electrons_per_atom": 7.0, "centre_eV": -0.08, "lower_mark_eV": -0.1, "upper_mark_eV": 0.0}, "Al 3p": {"electrons_per_atom": 0.7, "centre_eV": -7.49, "lower_mark_eV": -8.8, "upper_mark_eV": -6.1}, "Ac 6d": {"electrons_per_atom": 1.0, "centre_eV": -6.78, "lower_mark_eV": -8.6, "upper_mark_eV": -5.4}, "Ac 5f": {"electrons_per_atom": 0.4, "centre_eV": -6.36, "lower_mark_eV": -8.7, "upper_mark_eV": -5.0}, "O 2p": {"electrons_per_atom": 5.0, "centre_eV": -6.48, "lower_mark_eV": -8.6, "upper_mark_eV": -5.1}}, "shares_within_0.3_eV_of_the_valence_band_top_percent": {"Eu 4f": 98, "O 2p": 1}, "shares_within_0.3_eV_of_the_conduction_band_bottom_percent": {"Eu 4f": 8, "Ac 6d": 6, "O 2p": 6, "Eu 5d": 4, "Al 3p": 2, "Ac 5f": 1, "the rest": 74}, "shares_of_the_highest_filled_state_percent": {"Eu 4f": 98, "O 2p": 2}, "shares_of_the_lowest_empty_state_percent": {"Eu 4f": 38, "Ac 6d": 4, "Eu 5d": 3, "O 2p": 3, "the rest": 52}, "other_spins_edge_below_the_valence_band_top_eV": 4.74, "other_spins_edge_above_the_conduction_band_bottom_eV": 0.09, "top_and_bottom_have_opposite_spins": false}, "ground_state": {"method": "r²SCAN", "program": "our DFT code", "energy_above_hull_meV_per_atom": 0, "magnetic_order": "ferromagnetic", "kind_of_order_is_decided_in_this_method": false}, "notes_on_the_results": {"notes": ["The rest of the states lies in shells that aren't named, such as most elements' outer s, or in no orbital, as between the atoms. At the conduction-band bottom it is so large that the named shells are a poor description. Most metals' empty p shells aren't projected on, so their neighbours' counts and shares take in part of that weight.", "The remaining notes are on the crystal's structure and ground state.", "The magnetic order is undecided, since the lowest states are too close to rank with confidence."]}, "run_times": {"this_property": ["Our DFT code, r²SCAN single point with density of states (24 atoms, 175 k-points, 539-point k-mesh for the density of states, spin-polarised): 4.7 min on 16 vCPUs (Intel Xeon)."]}}